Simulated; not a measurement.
{"material": "P3₁21 BaZnO₂(01-12) on F-43m CdSe(100)", "family": "junctions of semiconductors and insulators", "design": {"substrate": "CdSe F-43m", "film": "BaZnO2", "fit": 1}, "method": "One abrupt interface between two stoichiometric slabs in vacuum, at 0 K, with the film strained to the substrate. Indices are on the axes of each space group's standard setting. Each crystal was relaxed beforehand in r²SCAN+rVV10 in VASP. The learned potential PET-MAD ranked its faces and endings, and with D3 chose the arrangement, and but for magnetic metals and some other magnets set the film's thinning and inner displacements and each slab's far face, which DFT holds as they are. r²SCAN+rVV10 in our DFT code (PAW, 480 eV, dipole correction) relaxed up to 6 Å on each side of the interface, and the same atoms of each slab alone, for up to three pairs of endings. The values are those of the pair with the highest work of separation less the cost of its two cuts, which is the potential's less what the bare slabs gain in DFT. Band edges are those of the unstrained bulk crystals in HSE06, plus any spin–orbit shift from r²SCAN in VASP, lined up by the atoms' potentials in each slab's middle, and followed to the interface along any field there.", "check_against_measurements": {"summary": "The valence offsets were compared with published measurements on 103 pairs, whatever face was measured, and the conduction offsets on 40, many of them derived from measured gaps. They were 0.91 and 0.93 eV off (root mean square). Half of the valence offsets were within 0.38 eV, but 19 missed by over 1 eV, and the worst by 3.9 eV. Sorted afterwards, those with a face that is said to be made neutral by a partly filled plane, or with a warning of a field, did no better than predicting no change, and those with a gap of over 6 eV were about 1.2 eV off. The work and the dipole are unchecked. About a fifth of the library was added after this comparison: most of its magnets, ordered alloys and semimetals, every crystal of over 24 atoms, and those with Pr, Nd or a noble gas.", "properties": {"valence offset": {"bar": "missed, with a mean error in a change of 0.92 eV, against a bar of 0.35 and 1.76 for predicting no change", "least_change_taken_as_resolved": "0.95 eV"}, "conduction offset": {"bar": "missed, with a mean error in a change of 0.70 eV, against a bar of 0.35 and 1.42 for predicting no change", "least_change_taken_as_resolved": "0.95 eV"}}}, "known_limit": "Our DFT code often warns that a k-mesh, which is shifted off Γ, lacks the crystal's symmetry. For 107 bulk crystals with that warning, the HSE06 gaps were within 0.1 eV of VASP's. Its effect on the slabs is untested.", "warnings": ["Nothing tests how far the two crystals would react in time, or whether this interface could be grown. Other faces, endings or oxygen contents can give very different values."], "caution": "Some of these results are doubtful; see the notes after them.", "substrate": {"formula": "CdSe", "space_group": "F-43m", "lattice_lengths_A": [6.111, 6.111, 6.111], "face": "(100)", "cells_in_the_ending": 2, "outer_planes_before_relaxing": "Cd, Se₂ at 1.5 Å", "on_the_relaxed_bare_face": "each element's outermost atom lies at a depth of 0.0 Å for Cd and 0.1 Å for Se", "hse06_gap_eV": 1.39, "r2scan_rvv10_gap_without_spin_orbit_coupling_eV": 1.01, "spin_orbit_coupling_included": true, "bare_ionisation_energy_eV": 5.83, "bare_electron_affinity_eV": 4.44}, "film": {"formula": "BaZnO2", "space_group": "P3_121", "lattice_lengths_A": [5.863, 5.863, 6.701], "face": "(01-12)", "cells_in_the_ending": 1, "outer_planes_before_relaxing": "O, O at 0.3 Å, Ba₃Zn₂O at 1.2 Å, ZnO at 1.5 Å (the cut goes through a plane of O₂, and leaves it partly filled, with O)", "on_the_relaxed_bare_face": "each element's outermost atom lies at a depth of 0.0 Å for O, 0.8 Å for Ba and 0.9 Å for Zn", "note": "The lattice lengths are the unstrained crystal's, and the bare levels the strained film's.", "hse06_gap_eV": 3.98, "r2scan_rvv10_gap_without_spin_orbit_coupling_eV": 2.82, "spin_orbit_coupling_included": true, "bare_ionisation_energy_eV": 5.89, "bare_electron_affinity_eV": 1.91}, "fit": "1 cell of BaZnO₂(01-12) on 4 of CdSe(100), with [2-1-10] along [001], in 74.7 Å² and 148 atoms; the film is strained by +4.2% and +0.5% in the plane and −2.1% along its normal", "values": {"valence_offset_eV": -0.72, "conduction_offset_eV": 1.87, "work_of_separation_J_per_m2": 0.99, "shortest_distance_across_A": 2.15, "interface_dipole_eV": -0.66, "alignment": "straddling (type I), with the lower conduction edge in CdSe and the higher valence edge in CdSe"}, "standard_errors": {}, "definitions": {"valence_offset_eV": "The film's valence edge less the substrate's.", "conduction_offset_eV": "The film's conduction edge less the substrate's.", "work_of_separation_J_per_m2": "The energy to part the interface into two relaxed slabs, with the film still strained.", "shortest_distance_across_A": "The shortest distance between an atom of the substrate and one of the film.", "interface_dipole_eV": "How far joining raises the film's levels against the substrate's, from where a common vacuum level puts them."}, "search": ["the learned potential PET-MAD, with D3's dispersion, relaxed 32 placings of 2 pairs of endings, and has a work of separation of 1.01 J/m² for this one", "CdSe(100) is made neutral by a partly filled outer plane, and ends, before relaxing and in 2 cells of its face, in Cd, Se₂ at 1.5 Å", "BaZnO₂ ends, before relaxing and in one cell of its face, in O, O at 0.3 Å, Ba₃Zn₂O at 1.2 Å, ZnO at 1.5 Å (the cut goes through a plane of O₂, and leaves it partly filled, with O)", "BaZnO₂ is chiral, and the search may have laid it in either hand"], "other_endings": ["in the same DFT with CdSe ending in Se, Cd₂ at 1.5 Å, which ranks 0.51 J/m² behind: valence offset +0.82 eV, conduction offset +3.41 eV, dipole −0.38 eV and work of separation 0.77 J/m², with a bare ionisation energy of 7.09 eV for CdSe and O–Cd nearest across (its joined cell's furthest atom, of O, moved 1.94 Å; less sure, for a field in a slab, charge in r²SCAN's own bands and a rearranged joined cell)"], "bonding": "shortest distance across 2.15 Å (O–Cd, the film's atom first); contacts within 1.17 times their covalent radii and 0.7 Å of both atoms' shortest: O–Cd 4.0 per nm² at 2.15–2.32 Å, Zn–Cd 2.7 per nm² at 2.79–2.96 Å, Ba–Se 5.4 per nm² at 3.36–3.47 Å", "structure": {"cell_A": [[4.321, 4.321, 0.0], [-8.642, 8.642, 0.0], [0.0, 0.0, 56.0]], "symbols": "Cd Se Se Cd Cd Se Se Cd Cd Se Se Cd Cd Se Se Cd Cd Se Se Cd Cd Se Se Cd Cd Se Se Cd Cd Se Se Cd Cd Se Se Cd Cd Se Se Cd Cd Se Se Cd Cd Se Se Cd Cd Se Se Cd Cd Se Se Cd Cd Se Se Cd Cd Se Se Cd O O Zn O Ba Ba Zn Ba O Zn O O O O Zn O Ba Ba Zn Ba O Zn O O O O Zn O Ba Ba Zn Ba O Zn O O O O Zn O Ba Ba Zn Ba O Zn O O O O Zn O Ba Ba Zn Ba O Zn O O O O Zn O Ba Ba Zn Ba O Zn O O O O Zn O Ba Ba Zn Ba O Zn O O", "substrate_atoms": 64, "positions_from_the_learned_potential_A": [[4.31, 4.31, 7.15], [1.87, 4.32, 7.27], [-1.88, 4.32, 7.27], [-2.16, 6.48, 8.83], [2.16, 6.48, 8.83], [-0.0, 2.15, 10.38], [-0.01, 6.5, 10.38], [-4.32, 4.32, 11.9], [0.0, 4.32, 11.9], [2.16, 4.32, 13.42], [-2.16, 4.32, 13.42], [2.16, 2.16, 14.95], [-2.16, 2.16, 14.95], [-0.0, 2.16, 16.48], [0.0, 6.48, 16.48], [-8.64, 8.64, 18.01], [0.0, 4.32, 18.01], [2.16, 4.32, 19.53], [-2.16, 4.32, 19.53], [-2.16, 6.48, 21.06], [-2.16, 2.16, 21.06], [0.0, 2.16, 22.59], [0.0, 6.48, 22.59], [-8.64, 8.64, 24.12], [0.0, 4.32, 24.12], [2.13, 4.44, 25.58], [-2.18, 4.35, 25.71], [2.1, 2.26, 26.98], [-2.17, 2.2, 27.24], [0.07, 1.7, 28.52], [0.03, 6.5, 28.91], [0.2, 3.97, 29.69], [-0.01, 8.64, 7.15], [-2.45, 8.64, 7.27], [-6.21, 8.64, 7.27], [2.16, 2.16, 8.83], [-2.17, 10.8, 8.83], [-4.33, 6.47, 10.38], [-4.33, 10.82, 10.38], [-8.64, 8.64, 11.9], [-4.32, 8.64, 11.9], [-2.16, 8.64, 13.42], [-6.48, 8.64, 13.42], [-2.16, 6.48, 14.95], [-6.48, 6.48, 14.95], [-4.32, 6.48, 16.48], [-4.32, 10.8, 16.48], [-4.32, 4.32, 18.01], [-4.32, 8.64, 18.01], [-2.16, 8.64, 19.53], [-6.48, 8.64, 19.53], [-6.48, 10.8, 21.06], [-6.48, 6.48, 21.06], [-4.32, 6.48, 22.59], [-4.32, 10.8, 22.59], [-4.32, 4.32, 24.12], [-4.32, 8.64, 24.12], [-2.16, 8.54, 25.7], [-6.44, 8.65, 25.6], [-2.12, 6.42, 27.36], [-2.14, 10.77, 27.07], [-4.42, 6.43, 28.89], [-4.33, 11.33, 28.45], [-4.56, 8.94, 29.07], [1.23, 5.42, 48.85], [-6.97, 8.95, 48.44], [-5.58, 9.88, 47.81], [-1.5, 6.37, 47.82], [0.73, 7.72, 47.91], [-0.77, 0.84, 48.05], [-3.16, 7.1, 47.61], [-2.3, 10.94, 47.76], [-3.91, 8.79, 47.61], [-0.21, 4.79, 47.93], [-1.01, 3.36, 46.99], [-5.05, 11.38, 46.81], [-4.24, 5.77, 46.61], [0.87, 5.85, 45.8], [-1.79, 2.32, 45.38], [-6.56, 7.22, 45.21], [-4.44, 8.85, 44.99], [-1.57, 5.87, 45.16], [-4.07, 12.15, 45.2], [1.29, 3.28, 45.23], [-0.29, 1.02, 45.1], [-5.23, 5.7, 44.96], [-1.87, 8.51, 44.24], [-1.64, 3.53, 43.9], [-4.83, 11.03, 43.69], [-4.21, 6.54, 43.34], [-2.65, 7.49, 42.69], [1.28, 3.77, 42.56], [-0.9, 1.08, 42.47], [-6.76, 6.79, 42.44], [-0.57, 4.32, 42.45], [-3.83, 3.99, 42.43], [-1.14, 6.17, 42.35], [-6.05, 10.91, 42.2], [-7.02, 9.36, 41.54], [-2.53, 8.68, 41.18], [-1.36, 3.24, 40.95], [-5.06, 11.72, 40.61], [-7.82, 8.34, 39.95], [-3.89, 4.62, 39.82], [-1.75, 6.25, 39.73], [1.03, 3.32, 39.7], [-1.42, 9.5, 39.71], [-4.68, 9.16, 39.69], [-6.31, 7.02, 39.61], [-2.58, 3.11, 39.47], [0.77, 5.89, 38.8], [-7.7, 9.53, 38.44], [-2.21, 8.41, 38.21], [-1.59, 3.92, 37.87], [-0.03, 4.87, 37.21], [-4.74, 9.79, 37.08], [-6.93, 7.1, 36.99], [-4.14, 4.17, 36.97], [-6.59, 10.34, 36.97], [-1.21, 1.37, 36.95], [1.48, 3.55, 36.88], [-3.43, 8.28, 36.73], [-4.4, 6.74, 36.06], [0.1, 6.06, 35.71], [-7.4, 9.2, 35.55], [-2.42, 9.1, 35.15], [-5.18, 5.68, 34.47], [-1.27, 1.87, 34.3], [0.89, 3.62, 33.94], [-5.09, 9.27, 34.29], [1.25, 6.89, 34.27], [-2.03, 6.54, 34.39], [-3.63, 4.43, 34.27], [0.02, 0.32, 34.08], [-5.07, 11.64, 33.41], [-5.14, 6.72, 32.82], [0.43, 6.12, 32.65], [-7.52, 9.57, 32.54], [-6.2, 10.66, 31.63], [-2.12, 7.31, 31.83], [-4.12, 4.35, 31.6], [-1.42, 1.5, 31.49], [-3.91, 7.7, 31.69], [-3.04, 11.55, 31.56], [-4.74, 9.38, 31.32], [-1.02, 5.77, 31.45], [-1.63, 4.05, 31.13], [1.69, 3.65, 31.21]], "relaxed_positions_A": [[4.31, 4.31, 7.15], [1.87, 4.32, 7.27], [-1.88, 4.32, 7.27], [-2.16, 6.48, 8.83], [2.16, 6.48, 8.83], [-0.0, 2.15, 10.38], [-0.01, 6.5, 10.38], [-4.32, 4.32, 11.9], [0.0, 4.32, 11.9], [2.16, 4.32, 13.42], [-2.16, 4.32, 13.42], [2.16, 2.16, 14.95], [-2.16, 2.16, 14.95], [0.0, 2.16, 16.48], [0.0, 6.48, 16.48], [-8.64, 8.64, 18.01], [0.0, 4.32, 18.01], [2.16, 4.32, 19.53], [-2.16, 4.32, 19.53], [-2.16, 6.48, 21.06], [-2.16, 2.16, 21.06], [0.0, 2.16, 22.59], [0.0, 6.48, 22.59], [-8.64, 8.64, 24.12], [0.0, 4.32, 24.12], [2.13, 4.45, 25.57], [-2.18, 4.36, 25.7], [2.1, 2.27, 26.98], [-2.19, 2.21, 27.24], [0.06, 1.71, 28.5], [0.03, 6.5, 28.91], [0.2, 3.96, 29.69], [-0.01, 8.64, 7.15], [-2.45, 8.64, 7.27], [-6.21, 8.64, 7.27], [2.16, 2.16, 8.83], [-2.17, 10.8, 8.83], [-4.33, 6.47, 10.38], [-4.33, 10.82, 10.38], [-8.64, 8.64, 11.9], [-4.32, 8.64, 11.9], [-2.16, 8.64, 13.42], [-6.48, 8.64, 13.42], [-2.16, 6.48, 14.95], [-6.48, 6.48, 14.95], [-4.32, 6.48, 16.48], [-4.32, 10.8, 16.48], [-4.32, 4.32, 18.01], [-4.32, 8.64, 18.01], [-2.16, 8.64, 19.53], [-6.48, 8.64, 19.53], [-6.48, 10.8, 21.06], [-6.48, 6.48, 21.06], [-4.32, 6.48, 22.59], [-4.32, 10.8, 22.59], [-4.32, 4.32, 24.12], [-4.32, 8.64, 24.12], [-2.16, 8.54, 25.7], [-6.44, 8.65, 25.59], [-2.13, 6.42, 27.37], [-2.14, 10.77, 27.05], [-4.44, 6.42, 28.88], [-4.33, 11.31, 28.44], [-4.55, 8.93, 29.1], [1.23, 5.42, 48.86], [-6.97, 8.95, 48.46], [-5.57, 9.88, 47.83], [-1.49, 6.37, 47.84], [0.74, 7.72, 47.93], [-0.76, 0.83, 48.06], [-3.16, 7.1, 47.63], [-2.3, 10.93, 47.77], [-3.9, 8.79, 47.62], [-0.2, 4.78, 47.94], [-1.01, 3.36, 47.0], [-5.05, 11.37, 46.82], [-4.24, 5.77, 46.63], [0.87, 5.85, 45.81], [-1.79, 2.32, 45.4], [-6.55, 7.21, 45.22], [-4.44, 8.85, 45.01], [-1.57, 5.87, 45.17], [-4.07, 12.15, 45.21], [1.29, 3.28, 45.24], [-0.29, 1.02, 45.11], [-5.22, 5.7, 44.97], [-1.86, 8.51, 44.25], [-1.63, 3.53, 43.92], [-4.83, 11.03, 43.7], [-4.21, 6.54, 43.36], [-2.65, 7.49, 42.7], [1.29, 3.77, 42.57], [-0.9, 1.08, 42.48], [-6.76, 6.78, 42.45], [-0.57, 4.32, 42.46], [-3.83, 3.98, 42.44], [-1.14, 6.16, 42.37], [-6.04, 10.9, 42.22], [-7.02, 9.36, 41.55], [-2.52, 8.67, 41.2], [-1.36, 3.23, 40.96], [-5.06, 11.71, 40.62], [-7.82, 8.34, 39.96], [-3.88, 4.62, 39.84], [-1.75, 6.25, 39.74], [1.04, 3.31, 39.72], [-1.42, 9.49, 39.72], [-4.68, 9.15, 39.71], [-6.31, 7.01, 39.63], [-2.57, 3.11, 39.48], [0.78, 5.89, 38.81], [-7.69, 9.52, 38.46], [-2.21, 8.4, 38.23], [-1.59, 3.92, 37.88], [-0.03, 4.87, 37.22], [-4.73, 9.79, 37.1], [-6.92, 7.1, 37.0], [-4.13, 4.16, 36.98], [-6.59, 10.34, 36.99], [-1.2, 1.36, 36.97], [1.48, 3.54, 36.89], [-3.42, 8.28, 36.74], [-4.4, 6.74, 36.07], [0.1, 6.05, 35.72], [-7.4, 9.19, 35.56], [-2.43, 9.09, 35.15], [-5.18, 5.68, 34.49], [-1.25, 1.88, 34.32], [0.87, 3.62, 33.99], [-5.09, 9.26, 34.31], [1.26, 6.89, 34.28], [-2.02, 6.55, 34.4], [-3.62, 4.43, 34.27], [0.02, 0.31, 34.09], [-5.09, 11.65, 33.39], [-5.14, 6.73, 32.84], [0.43, 6.11, 32.67], [-7.52, 9.56, 32.55], [-6.19, 10.68, 31.68], [-2.11, 7.3, 31.85], [-4.11, 4.35, 31.62], [-1.42, 1.48, 31.52], [-3.9, 7.71, 31.71], [-3.02, 11.55, 31.59], [-4.73, 9.38, 31.33], [-1.01, 5.75, 31.46], [-1.63, 4.03, 31.13], [1.66, 3.65, 31.23]], "largest_force_eV_per_A": 0.033}, "notes_on_the_results": {"warnings": ["CdSe's bare levels, and so the dipole, are those of its partly filled plane, and may be far from a real surface's. So may the line-up, where the crystals hardly bond.", "BaZnO₂'s bare levels, and so the dipole, are those of its partly filled plane, and may be far from a real surface's. So may the line-up, where the crystals hardly bond.", "The joined cell has rearranged, moving an atom of O in BaZnO₂ by 1.5 Å, and another search could end elsewhere.", "Alone, the slab of CdSe has rearranged, moving an atom of Cd by 1.4 Å, much as in the joined cell. Its bare levels are that slab's, and the work is measured against it."]}, "run_times": ["structure search with the learned potential PET-MAD and D3 (148 atoms): 246 s on 16 vCPUs (Intel Xeon).", "r²SCAN+rVV10 potentials and edges of a bulk crystal in our DFT code, 2 runs (2 to 12 atoms): 6 to 10 s each on 16 vCPUs (Intel Xeon).", "HSE06 band edges of a bulk crystal in our DFT code, 2 runs (2 to 12 atoms): 11 to 13 s each on 16 vCPUs (AMD EPYC, Intel Xeon).", "r²SCAN+rVV10 relaxation of a slab in our DFT code, 5 runs (64 to 148 atoms): 90 to 1,032 s each on 16 vCPUs (AMD EPYC, Intel Xeon).", "r²SCAN+rVV10 single point of a slab in our DFT code, 5 runs (64 to 148 atoms): 51 to 455 s each on 16 vCPUs (AMD EPYC, Intel Xeon)."]}